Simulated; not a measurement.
{"property": "energy of slip along a plane", "host": "Ti", "host_structure": "hcp", "slip": "slip by 1/3[-1 2 -1 0] on (1 0 -1 0)", "series": ["The slip by 1/3[-1 2 -1 0] on (1 0 -1 0) in hcp crystals", "Slip in hcp Ti"], "definition": "It's the generalised stacking-fault energy: the excess over the perfect crystal, for each unit of area, as the crystal above a plane slips on that below. Its highest value is the unstable fault energy, and isn't a dislocation's Peierls barrier. On the straight path the atoms and the cell relax only along the normal. Its second half mirrors its first. No atom relaxes along the vector, and the plane keeps its smallest cell, so a lower route may exist.", "method": "r²SCAN, with plane waves and PAW, in a leaning periodic cell of 18 atoms with no vacuum, and one slip plane in its 23 Å. The learned potential PET-MAD mapped 121 shifts, up to 1.0 Å to either side of the straight path. It found no route over 4% lower, and r²SCAN's top fell by under 2% when it was shaken and freed sideways. The plane waves faded out smoothly about a cutoff of 360 eV, with Gaussian smearing of 0.2 eV, and energies are taken to zero width. It was relaxed on 16×10×2 k-points, and its energy is on 29×19×4. The DFT code's search for lower electronic states ran on each final structure, and included magnetic ones. PBEsol, RPBE and LDA repeated the highest points as single points on r²SCAN's structures, at 330, 330 and 330 eV. The structures were scaled by 0.989 for PBEsol, 1.011 for RPBE and 0.976 for LDA, which brings the pure host to that functional's own volume. There is no spin–orbit coupling, and no vibration or temperature. Neighbours are listed out to 3.51 Å, or to 1.22 times the nearest one's distance if that is more.", "known_errors": "The energy of slip hasn't been checked against measurements. Cells half as long again moved six curves' tops by 0.3% on average. A search on a wider grid, with about four times the points, found no lower unbroken path for any of 20 curves drawn at random.", "doubts": ["Some of these results are doubtful; see the notes after them."], "geometry_r2SCAN": {"vector_in_the_printed_cells_ang": [-2.936, 0.0, 0.0], "its_length_ang": 2.936, "gap_between_the_atomic_planes_ang": 1.695}, "straight_path": {"highest_energy_mJ_per_m2": {"r2SCAN": 294, "PBEsol": 270, "RPBE": 293, "LDA": 234}, "agreement": "The methods agree on the sign. They span 60, or 22% of their mean size.", "its_share_of_the_vector": 0.35, "steepest_slope_r2SCAN_GPa": 4.22, "curve_r2SCAN": {"share_of_the_vector": [0.1, 0.2, 0.3, 0.35, 0.4, 0.5], "energy_mJ_per_m2": [70.1, 189, 277, 294, 279, 236], "restoring_stress_GPa": [3.78, 4.22, 1.55, -0.09, -1.54, 0.0], "expansion_along_the_normal_ang": [0.02, 0.07, 0.15, 0.18, 0.22, 0.25], "largest_moment_muB": [0.0, 0.0, 0.46, 0.44, 0.41, 0.39], "shortest_distance_across_the_plane_ang": ["Ti–Ti 2.82", "Ti–Ti 2.77", "Ti–Ti 2.73", "Ti–Ti 2.70", "Ti–Ti 2.68", "Ti–Ti 2.66"]}, "at_the_highest_point_r2SCAN": {"on_the_coarser_mesh_mJ_per_m2": 293, "nearest_inequivalent_atoms": [{"element": "Ti", "height_ang": -4.35, "neighbours_ang": "2 Ti at 2.840, 6 Ti at 2.898, 2 Ti at 2.922, 2 Ti at 2.936", "moment_muB": -0.12}, {"element": "Ti", "height_ang": -3.42, "neighbours_ang": "2 Ti at 2.801, 4 Ti at 2.898, 2 Ti at 2.936, 2 Ti at 2.957, 2 Ti at 2.994", "moment_muB": 0.0}, {"element": "Ti", "height_ang": -1.85, "neighbours_ang": "1 Ti at 2.703, 2 Ti at 2.801, 2 Ti at 2.898, 6 Ti at 2.935", "moment_muB": 0.41}, {"element": "Ti", "height_ang": -0.81, "neighbours_ang": "1 Ti at 2.703, 6 Ti at 2.935, 2 Ti at 2.994, 2 Ti at 3.014, 2 Ti at 3.416", "moment_muB": -0.44}], "cell_ang": [[2.936, 0.0, 0.0], [0.0, 4.639, 0.0], [0.44, 0.0, 23.067]], "atoms_ang": ["Ti 2.936 3.479 0.775", "Ti 1.468 1.160 1.643", "Ti 1.468 3.479 3.317", "Ti 2.936 1.160 4.205", "Ti 2.936 3.479 5.844", "Ti 1.468 1.160 6.772", "Ti 1.468 3.479 8.343", "Ti 2.936 1.160 9.382", "Ti 1.908 3.479 11.009", "Ti 0.440 1.160 12.048", "Ti 0.440 3.479 13.618", "Ti 1.908 1.160 14.547", "Ti 1.908 3.479 16.186", "Ti 0.440 1.160 17.074", "Ti 0.440 3.479 18.748", "Ti 1.908 1.160 19.615", "Ti 1.908 3.479 21.299", "Ti 0.440 1.160 22.159"]}}, "perfect_crystal_r2SCAN": {"space_group": "P6_3/mmc (194)", "unstrained_cell_to_which_the_indices_refer": {"a_ang": 2.936, "b_ang": 2.936, "c_ang": 4.639, "alpha": 90.0, "beta": 90.0, "gamma": 120.0}, "bulk_modulus_at_fixed_shape_and_sites_GPa": 117, "atoms": [{"element": "Ti", "neighbours_ang": "6 Ti at 2.873, 6 Ti at 2.936"}]}, "notes_on_the_results": {"doubts": ["r²SCAN gave atoms moments of up to 0.46 μB, though the host isn't a magnet. It tends to overstate metals' magnetism."]}, "run_times": ["r²SCAN relaxation of the perfect crystal, in the DFT code (2 atoms): 17 s on 8 vCPUs (AMD EPYC).", "a search of paths of slip on the learned potential PET-MAD (10 atoms): 23 s on 16 vCPUs (AMD EPYC).", "r²SCAN single points of the perfect crystal, in the DFT code (18 atoms): 259 s on 8 vCPUs (AMD EPYC).", "r²SCAN relaxations and single points along a slip, in the DFT code, 2 runs (18 atoms): 1,032 to 3,156 s each on 16 vCPUs (AMD EPYC).", "r²SCAN relaxations and single points along a slip, in the DFT code, in which at least one calculation stopped for want of memory (18 atoms): 1,851 s on 16 vCPUs (AMD EPYC).", "PBEsol search for the perfect crystal's volume, in the DFT code (2 atoms): 5 s on 8 vCPUs (AMD EPYC).", "PBEsol single points on r²SCAN's structures, in the DFT code (18 atoms): 210 s on 16 vCPUs (AMD EPYC).", "RPBE search for the perfect crystal's volume, in the DFT code (2 atoms): 7 s on 8 vCPUs (AMD EPYC).", "RPBE single points on r²SCAN's structures, in the DFT code (18 atoms): 221 s on 16 vCPUs (AMD EPYC).", "LDA search for the perfect crystal's volume, in the DFT code (2 atoms): 5 s on 8 vCPUs (AMD EPYC).", "LDA single points on r²SCAN's structures, in the DFT code (18 atoms): 211 s on 16 vCPUs (AMD EPYC)."]}